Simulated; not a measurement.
{"formula": "ZnUO4", "space_group": "Cmmm", "property": "effective masses", "method": {"name": "r²SCAN without spin–orbit coupling or phonons, as the bare bands' conductivity masses, averaged over each edge's carriers at 300 K", "program": "The DFT code and BoltzTraP2 26.3.1"}, "notes": ["A carrier's mass is the harmonic mean over directions.", "The distance to the next band is the least at one k-point, among the states within 0.1 eV of the edge.", "In reality an actinide's 5f bands are much changed by spin–orbit coupling and by correlation, which are left out, so the figures for any edge that is made of them are only a rough guide.", "Coordinates of k are in the reciprocal axes of the conventional cell.", "The remaining notes are on the crystal's structure and ground state.", "Where empty 5f levels set the gap, that in r²SCAN can be far narrower than a hybrid functional's, and we haven't tested it against measurement.", "With spin–orbit coupling a gap in r²SCAN is usually too narrow, so it needn't be nearer the real one than the gap without."], "caution": "Some of these results are doubtful; see the notes after them.", "values": {"electron_mass_mₑ": 10, "electron_masses_by_direction_mₑ": {"along c": 7.2, "along b": 8.6, "along a": 32}, "electron_density_of_states_mass_mₑ": 11, "effective_density_of_conduction_states_at_300_K_per_cm3": 9.3e+20, "conduction_bottom_at": "zone-boundary point k = (1, 0, 0)", "distance_to_the_next_conduction_band_eV": 0.06, "hole_mass_mₑ": 2.9, "hole_masses_by_direction_mₑ": {"along a": 2.1, "along c": 2.7, "along b": 4.9}, "hole_density_of_states_mass_mₑ": 4.6, "effective_density_of_valence_states_at_300_K_per_cm3": 2.5e+20, "valence_top_at": "near k = (0, 0.47, 0)", "distance_to_the_next_valence_band_eV": 0.45}, "structure": {"cell": {"a": 6.578, "b": 6.469, "c": 3.528}, "sites": [["Zn", "2a", 0, 0, 0], ["U", "2c", 0.5, 0, 0.5], ["O", "4h", 0.2062, 0, 0.5], ["O", "4i", 0, 0.3026, 0]], "relaxed_in": "r²SCAN", "starting_structure": "a guess, made by putting other elements into another crystal's structure, and relaxing or resizing it with learned potentials"}, "ground_state": {"method": "r²SCAN", "program": "dft", "energy_above_hull_meV_per_atom": 0, "magnetic_order": "none"}, "notes_on_the_results": {"notes": ["HSE06 puts the conduction bottom at zone-boundary point k = (1, 0, 0.5), so the electrons' masses may differ from these."], "on_the_method": {"known_error": "We have no test on bands as narrow as its electrons', whose masses depend strongly on the functional, and whose real carriers often hop as small polarons."}}, "run_times": {"this_property": ["r²SCAN single point with band energies, 5 runs (6 atoms, 120 k-points): from 7 s (bands at 106 k-points) to 14 s (bands at 293 k-points) on 4 vCPUs (AMD EPYC), summing to 48 s.", "BoltzTraP2, band interpolation and Boltzmann transport (6 atoms, 5 bands, 483 irreducible k-points): 10 s on 4 vCPUs (AMD EPYC).", "Together these used 3.9 vCPU-minutes."]}}